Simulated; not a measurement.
{"series": "Ordered monolayers: R–SH → RS* + ½ H₂; bare Pd(111); 4.36 molecules per nm²", "what_changes": "the tail", "about": "These values are gathered from the members' own records, and the series may have further members that aren't given here. A pair of members is compared in the methods that have both. The methods disagree on it if two put it in opposite orders, each by more than any stated margin, and it's otherwise too close to tell if one is within that margin. Signs are counted likewise. A percentage is null where the mean size is within the margin. Agreement between methods doesn't show that they're right.", "quantities": [{"quantity": "the energy of the equation, per molecule, in eV", "methods_and_checks": ["Plane-wave PAW DFT in VASP 6.6.1, at 0 K with no vibrations. rev-vdW-DF2 relaxed the structures, and r²SCAN+rVV10, optB88-vdW and BEEF-vdW are single points on those. These calculations missed our marks against measured monolayers, as their changes of work function are off by 69 to 87%, mostly too negative, and their energies are unchecked. A second, harder search of 55 random layers found a packing over 0.1 eV lower for 3 of them, by up to 0.3 eV (16%). It moved their changes of work function, which depend strongly on the packing, by about 0.14 eV (12%) on average, and by up to 1.6 eV."], "members": [{"member": "R = butyl", "rev-vdW-DF2": -1.83, "r²SCAN+rVV10": -2.0, "optB88-vdW": -1.88, "BEEF-vdW": -1.22}, {"member": "R = phenyl", "rev-vdW-DF2": -1.75, "r²SCAN+rVV10": -1.97, "optB88-vdW": -1.78, "BEEF-vdW": -1.06}, {"member": "R = octyl", "rev-vdW-DF2": -2.17, "r²SCAN+rVV10": -2.34, "optB88-vdW": -2.36, "BEEF-vdW": -1.52}, {"member": "R = dodecyl", "rev-vdW-DF2": -2.55, "r²SCAN+rVV10": -2.72, "optB88-vdW": -2.88, "BEEF-vdW": -1.83}], "agreement": {"margin": 0.1, "all methods": {"on_each_member's_sign": {"agree": 4, "disagree": 0}, "on_each_pair's_order": {"agree": 5, "disagree": 0, "too_close_to_tell": 1}}, "r²SCAN+rVV10 against rev-vdW-DF2": {"on_each_member's_sign": {"agree": 4, "disagree": 0}, "on_each_pair's_order": {"agree": 5, "disagree": 0, "too_close_to_tell": 1}, "mean_difference": -0.183, "mean_absolute_difference_as_percent_of_the_mean_size": 8.8, "mean_absolute_difference_in_changes_between_members_as_percent_of_their_mean_size": 5.5}, "optB88-vdW against rev-vdW-DF2": {"on_each_member's_sign": {"agree": 4, "disagree": 0}, "on_each_pair's_order": {"agree": 5, "disagree": 0, "too_close_to_tell": 1}, "mean_difference": -0.15, "mean_absolute_difference_as_percent_of_the_mean_size": 7.2, "mean_absolute_difference_in_changes_between_members_as_percent_of_their_mean_size": 38.0}, "BEEF-vdW against rev-vdW-DF2": {"on_each_member's_sign": {"agree": 4, "disagree": 0}, "on_each_pair's_order": {"agree": 5, "disagree": 0, "too_close_to_tell": 1}, "mean_difference": 0.667, "mean_absolute_difference_as_percent_of_the_mean_size": 32.2, "mean_absolute_difference_in_changes_between_members_as_percent_of_their_mean_size": 13.5}}}, {"quantity": "the change of work function, in eV", "methods_and_checks": ["Plane-wave PAW DFT in VASP 6.6.1, at 0 K with no vibrations. rev-vdW-DF2 relaxed the structures, and r²SCAN+rVV10, optB88-vdW and BEEF-vdW are single points on those. These calculations missed our marks against measured monolayers, as their changes of work function are off by 69 to 87%, mostly too negative, and their energies are unchecked. A second, harder search of 55 random layers found a packing over 0.1 eV lower for 3 of them, by up to 0.3 eV (16%). It moved their changes of work function, which depend strongly on the packing, by about 0.14 eV (12%) on average, and by up to 1.6 eV."], "members": [{"member": "R = butyl", "rev-vdW-DF2": -1.72, "r²SCAN+rVV10": -1.63, "optB88-vdW": -1.68, "BEEF-vdW": -1.52}, {"member": "R = phenyl", "rev-vdW-DF2": -1.87, "r²SCAN+rVV10": -1.79, "optB88-vdW": -1.81, "BEEF-vdW": -1.65}, {"member": "R = octyl", "rev-vdW-DF2": -1.68, "r²SCAN+rVV10": -1.58, "optB88-vdW": -1.6, "BEEF-vdW": -1.48}, {"member": "R = dodecyl", "rev-vdW-DF2": -1.68, "r²SCAN+rVV10": -1.6, "optB88-vdW": -1.66, "BEEF-vdW": -1.48}], "agreement": {"margin": 0.3, "all methods": {"on_each_member's_sign": {"agree": 4, "disagree": 0}, "on_each_pair's_order": {"agree": 0, "disagree": 0, "too_close_to_tell": 6}}, "r²SCAN+rVV10 against rev-vdW-DF2": {"on_each_member's_sign": {"agree": 4, "disagree": 0}, "on_each_pair's_order": {"agree": 0, "disagree": 0, "too_close_to_tell": 6}, "mean_difference": 0.0875, "mean_absolute_difference_as_percent_of_the_mean_size": 5.0, "mean_absolute_difference_in_changes_between_members_as_percent_of_their_mean_size": null}, "optB88-vdW against rev-vdW-DF2": {"on_each_member's_sign": {"agree": 4, "disagree": 0}, "on_each_pair's_order": {"agree": 0, "disagree": 0, "too_close_to_tell": 6}, "mean_difference": 0.05, "mean_absolute_difference_as_percent_of_the_mean_size": 2.9, "mean_absolute_difference_in_changes_between_members_as_percent_of_their_mean_size": null}, "BEEF-vdW against rev-vdW-DF2": {"on_each_member's_sign": {"agree": 4, "disagree": 0}, "on_each_pair's_order": {"agree": 0, "disagree": 0, "too_close_to_tell": 6}, "mean_difference": 0.205, "mean_absolute_difference_as_percent_of_the_mean_size": 11.8, "mean_absolute_difference_in_changes_between_members_as_percent_of_their_mean_size": null}}}]}